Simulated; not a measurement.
{"series": "Thermal ALD from Rh(hfac)(CO)2 and Al(CH3)3", "what_changes": "the film or its face", "about": "These values are gathered from the members' own records, and the series may have further members that aren't given here. A pair of members is compared in the methods that have both. The methods disagree on it if two put it in opposite orders, each by more than any stated margin, and it's otherwise too close to tell if one is within that margin. Signs are counted likewise. A percentage is null where the mean size is within the margin. Agreement between methods doesn't show that they're right.", "quantities": [{"quantity": "the lowest temperature at which one dose of the precursor by itself leaves a C atom a nm² in broken ligands, in K", "methods_and_checks": ["Our own mean-field simulations of thermal ALD on one face of the film, every 25 °C from 50 to 650 °C, with rate constants from plane-wave DFT: rev-vdW-DF2's structures and vibrations, and each functional's single points. Doses are 10 Pa of the precursor for 2 s and 100 Pa of each co-reactant for 10 s. optB88-vdW is close kin to rev-vdW-DF2, and RPBE has no dispersion, which can give a molecule a false barrier to landing. The model has only the film's own surface and buries free carbon only where a quantity says so, so it can miss the decomposition that ends a real window. It assumes that by-products never return, so that an uphill cycle can run, that a dose of Si or B limits itself, and that just one layer of a compound film can react in a cycle, and mixes freely. It also assumes that H and a co-reactant's own species don't crowd the precursor's, though in DFT's layers they do. Many windows rest on that, so a note gives rev-vdW-DF2's value with shared crowding where it differs. Each cycle has its own list of steps, whose choice can change a carbon-bearing precursor's growth hundreds of times, and decide whether there is any. A full layer can jam, since a step's products need their whole size in it, which can give a false lack of growth. Growth can be very sensitive to those sizes: making one residue 7% smaller cut one cycle's a hundredfold, and giving fragments that differ only in H their own sizes, in place of one, moved some onsets by over 200 K, in several functionals alike. Growth counts as the film's where it's near its composition, the precursor doesn't go on depositing with its residues, and no one foreign solid stays favoured, with over one atom a nm² of its foreign elements on the face, through all the doses (in unlimited growth, the precursor's) of the last cycle, or of most of the last ones where they swing. One usually is after some dose, so a real film may be impure. Growth doesn't count as self-limited where a longer dose of the precursor, or of a co-reactant with Al or Zn, was found to raise the deposit steeply, to several layers. All four functionals put every checked deposition from a halide, a carbonyl or RuO4 too far uphill, by about half of its enthalpy's mean size, so a lack of growth, or etching, may be false even where they agree. This model missed our pass mark against published processes (70% of each outcome right, and temperatures within 50 K, better than guessing their median and 75% in order). So did an earlier version, whose cases guided its changes. It ran at its own doses, on flat faces, and is fitted to no case, but wasn't built blind to any. Growth counted, self-limited or not, at any temperature that the paper tried, unless one foreign solid stayed favoured. The figures are rev-vdW-DF2's. Its new cases are too few for a pass. Of 6 processes that grew the metal, it grew it in 3, but all of those are just old cases with one more dose. In 6 that grew an oxide or a nitride, it grew no metal, but nothing else either. For 7 precursors, its temperatures of decomposition were a mean 219 K from the published ones (42% of the absolute temperature; +162 K with its sign), or 120 K (23%; +40 K) if their carbon can become graphite, against 85 K for guessing their median. Many of the published ones are only upper bounds, and one is disputed. On the old cases, which are no test of the changes, it grew the metal in 19 of the 24 that did (RPBE in 4, and rev-vdW-DF2 in 2 if every adsorbate crowds every other), and wrongly in 3 of the 11 that didn't. It was off by 78 K (16%; +58 K) in 18 lowest reported temperatures of growth, against 47 K for guessing, and by 267 K (50%; +255 K) in 8 of decomposition, or 126 K (24%; +37 K) with graphite, against 86 K. Temperatures outside 50 to 650 °C count as those ends, and without graphite 9 of the 15 precursors didn't decompose below 650 °C. Most of the processes that grew the metal burn the ligands of Ru, Rh or Ir, and none confirms the model's growth from a chloride, or of a silicide or an aluminide. The model also missed our pass mark on published processes for Co, Cu, Ni, Pt, W and four nitrides, with no silicide or aluminide among them. They were listed beforehand, but the model was then changed after runs on closely related cycles, and a few weren't calculated. In rev-vdW-DF2 it grew the metal in 13 of 15 that did (7 if every adsorbate crowds every other, and 4 in RPBE), though two of those were only a Cu precursor's own decomposition. The count stayed at 13 until more of nitrogen's steps were added, which made it 14, but that came after these results had been seen, so the gain is no test. It grew the metal in just 2 of 12 more that had been set aside as poorer tests. It grew a conducting nitride in 2 of 10 that did, and only from 450 °C. Of 28 that gave an oxide, another nitride or nothing, it wrongly grew the conductor in 11 (4 with that crowding), and nothing in 14. With O₂ or O₃ as the only co-reactant, all 12 processes of Co, Cu, Ni and W really gave oxides, but it gave the metal in 7. It was off by a mean 122 K (23% of the absolute temperature; +89 K with its sign) in 11 lowest reported temperatures of growth, most of all on the nitrides, against 79 K for guessing their median. In 11 temperatures of decomposition, many only bounds and none on Cu or Ni, it was off by 264 K (51%; +264 K), or 135 K (26%; +84 K) with graphite, against 66 K. Those figures count as 650 °C the 2 that didn't grow below that, and the 7 that didn't decompose (1 with graphite)."], "members": [{"member": "Rh(100)", "note": "Perhaps lower in rev-vdW-DF2, r²SCAN+rVV10, optB88-vdW and RPBE. The precursor's carbon has no sink in the model's main runs, so any that stays shuts the face, and limits the growth by assumption. A lack of deposition by the precursor alone, or a window's upper end, is therefore no sign that it's stable. In the other limit, if its carbon can also become graphite with no barrier, which may be too easy, the precursor alone still stops up to 650 °C in rev-vdW-DF2. Other residues, or fragments that don't reach bare C, can still shut the face, so that is no sign of stability either. Near or below the simulated amounts of C*, DFT's layers rebuild the face or react, so their saturation is unsure, and a real face may go on reacting.", "rev-vdW-DF2": 323.0, "r²SCAN+rVV10": 323.0, "optB88-vdW": 323.0, "RPBE": 323.0}, {"member": "Rh(111)", "note": "Perhaps lower in rev-vdW-DF2 and optB88-vdW. The precursor's carbon has no sink in the model's main runs, so any that stays shuts the face, and limits the growth by assumption. A lack of deposition by the precursor alone, or a window's upper end, is therefore no sign that it's stable. In the other limit, if its carbon can also become graphite with no barrier, which may be too easy, the precursor alone still stops up to 650 °C in rev-vdW-DF2. Other residues, or fragments that don't reach bare C, can still shut the face, so that is no sign of stability either. Near or below the simulated amounts of CHC*, DFT's layers rebuild the face or react, so their saturation is unsure, and a real face may go on reacting.", "rev-vdW-DF2": 323.0, "r²SCAN+rVV10": 348.0, "optB88-vdW": 323.0, "RPBE": 498.0}, {"member": "Rh(211)", "note": "Perhaps lower in rev-vdW-DF2, r²SCAN+rVV10, optB88-vdW and RPBE. In the model all sites are alike, and each fragment and top has the best place that was found, so on this face every site can act as the step's edge, and the terraces have no paths of their own. As the precursor lands, a ligand already lets go of much of its hold on the metal, so its binding includes that, and its first barriers aren't those of the whole molecule. Whether a search finds such a form is partly chance, and can make similar precursors' binding differ by over 2 eV. The precursor's carbon has no sink in the model's main runs, so any that stays shuts the face, and limits the growth by assumption. A lack of deposition by the precursor alone, or a window's upper end, is therefore no sign that it's stable. In the other limit, if its carbon can also become graphite with no barrier, which may be too easy, the precursor alone still stops up to 650 °C in rev-vdW-DF2. Other residues, or fragments that don't reach bare C, can still shut the face, so that is no sign of stability either. Near or below the simulated amounts of C*, DFT's layers rebuild the face or react, so their saturation is unsure, and a real face may go on reacting.", "rev-vdW-DF2": 323.0, "r²SCAN+rVV10": 323.0, "optB88-vdW": 323.0, "RPBE": 323.0}], "agreement": {"margin": 25.0, "all methods but RPBE": {"on_each_member's_sign": {"agree": 3, "disagree": 0}, "on_each_pair's_order": {"agree": 0, "disagree": 0, "too_close_to_tell": 3}}, "all methods": {"on_each_member's_sign": {"agree": 3, "disagree": 0}, "on_each_pair's_order": {"agree": 0, "disagree": 0, "too_close_to_tell": 3}}, "r²SCAN+rVV10 against rev-vdW-DF2": {"on_each_member's_sign": {"agree": 3, "disagree": 0}, "on_each_pair's_order": {"agree": 0, "disagree": 0, "too_close_to_tell": 3}, "mean_difference": 8.33, "mean_absolute_difference_as_percent_of_the_mean_size": 2.6, "mean_absolute_difference_in_changes_between_members_as_percent_of_their_mean_size": null}, "optB88-vdW against rev-vdW-DF2": {"on_each_member's_sign": {"agree": 3, "disagree": 0}, "on_each_pair's_order": {"agree": 0, "disagree": 0, "too_close_to_tell": 3}, "mean_difference": 0.0, "mean_absolute_difference_as_percent_of_the_mean_size": 0.0, "mean_absolute_difference_in_changes_between_members_as_percent_of_their_mean_size": null}, "RPBE against rev-vdW-DF2": {"on_each_member's_sign": {"agree": 3, "disagree": 0}, "on_each_pair's_order": {"agree": 0, "disagree": 0, "too_close_to_tell": 3}, "mean_difference": 58.3, "mean_absolute_difference_as_percent_of_the_mean_size": 18.1, "mean_absolute_difference_in_changes_between_members_as_percent_of_their_mean_size": null}}}, {"quantity": "the width of the film's window of self-limited growth up to 400 °C, in K (25 for each temperature in it)", "methods_and_checks": ["Our own mean-field simulations of thermal ALD on one face of the film, every 25 °C from 50 to 650 °C, with rate constants from plane-wave DFT: rev-vdW-DF2's structures and vibrations, and each functional's single points. Doses are 10 Pa of the precursor for 2 s and 100 Pa of each co-reactant for 10 s. optB88-vdW is close kin to rev-vdW-DF2, and RPBE has no dispersion, which can give a molecule a false barrier to landing. The model has only the film's own surface and buries free carbon only where a quantity says so, so it can miss the decomposition that ends a real window. It assumes that by-products never return, so that an uphill cycle can run, that a dose of Si or B limits itself, and that just one layer of a compound film can react in a cycle, and mixes freely. It also assumes that H and a co-reactant's own species don't crowd the precursor's, though in DFT's layers they do. Many windows rest on that, so a note gives rev-vdW-DF2's value with shared crowding where it differs. Each cycle has its own list of steps, whose choice can change a carbon-bearing precursor's growth hundreds of times, and decide whether there is any. A full layer can jam, since a step's products need their whole size in it, which can give a false lack of growth. Growth can be very sensitive to those sizes: making one residue 7% smaller cut one cycle's a hundredfold, and giving fragments that differ only in H their own sizes, in place of one, moved some onsets by over 200 K, in several functionals alike. Growth counts as the film's where it's near its composition, the precursor doesn't go on depositing with its residues, and no one foreign solid stays favoured, with over one atom a nm² of its foreign elements on the face, through all the doses (in unlimited growth, the precursor's) of the last cycle, or of most of the last ones where they swing. One usually is after some dose, so a real film may be impure. Growth doesn't count as self-limited where a longer dose of the precursor, or of a co-reactant with Al or Zn, was found to raise the deposit steeply, to several layers. All four functionals put every checked deposition from a halide, a carbonyl or RuO4 too far uphill, by about half of its enthalpy's mean size, so a lack of growth, or etching, may be false even where they agree. This model missed our pass mark against published processes (70% of each outcome right, and temperatures within 50 K, better than guessing their median and 75% in order). So did an earlier version, whose cases guided its changes. It ran at its own doses, on flat faces, and is fitted to no case, but wasn't built blind to any. Growth counted, self-limited or not, at any temperature that the paper tried, unless one foreign solid stayed favoured. The figures are rev-vdW-DF2's. Its new cases are too few for a pass. Of 6 processes that grew the metal, it grew it in 3, but all of those are just old cases with one more dose. In 6 that grew an oxide or a nitride, it grew no metal, but nothing else either. For 7 precursors, its temperatures of decomposition were a mean 219 K from the published ones (42% of the absolute temperature; +162 K with its sign), or 120 K (23%; +40 K) if their carbon can become graphite, against 85 K for guessing their median. Many of the published ones are only upper bounds, and one is disputed. On the old cases, which are no test of the changes, it grew the metal in 19 of the 24 that did (RPBE in 4, and rev-vdW-DF2 in 2 if every adsorbate crowds every other), and wrongly in 3 of the 11 that didn't. It was off by 78 K (16%; +58 K) in 18 lowest reported temperatures of growth, against 47 K for guessing, and by 267 K (50%; +255 K) in 8 of decomposition, or 126 K (24%; +37 K) with graphite, against 86 K. Temperatures outside 50 to 650 °C count as those ends, and without graphite 9 of the 15 precursors didn't decompose below 650 °C. Most of the processes that grew the metal burn the ligands of Ru, Rh or Ir, and none confirms the model's growth from a chloride, or of a silicide or an aluminide. The model also missed our pass mark on published processes for Co, Cu, Ni, Pt, W and four nitrides, with no silicide or aluminide among them. They were listed beforehand, but the model was then changed after runs on closely related cycles, and a few weren't calculated. In rev-vdW-DF2 it grew the metal in 13 of 15 that did (7 if every adsorbate crowds every other, and 4 in RPBE), though two of those were only a Cu precursor's own decomposition. The count stayed at 13 until more of nitrogen's steps were added, which made it 14, but that came after these results had been seen, so the gain is no test. It grew the metal in just 2 of 12 more that had been set aside as poorer tests. It grew a conducting nitride in 2 of 10 that did, and only from 450 °C. Of 28 that gave an oxide, another nitride or nothing, it wrongly grew the conductor in 11 (4 with that crowding), and nothing in 14. With O₂ or O₃ as the only co-reactant, all 12 processes of Co, Cu, Ni and W really gave oxides, but it gave the metal in 7. It was off by a mean 122 K (23% of the absolute temperature; +89 K with its sign) in 11 lowest reported temperatures of growth, most of all on the nitrides, against 79 K for guessing their median. In 11 temperatures of decomposition, many only bounds and none on Cu or Ni, it was off by 264 K (51%; +264 K), or 135 K (26%; +84 K) with graphite, against 66 K. Those figures count as 650 °C the 2 that didn't grow below that, and the 7 that didn't decompose (1 with graphite)."], "members": [{"member": "Rh(100)", "note": "The precursor's carbon has no sink in the model's main runs, so any that stays shuts the face, and limits the growth by assumption. A lack of deposition by the precursor alone, or a window's upper end, is therefore no sign that it's stable. In the other limit, if its carbon can also become graphite with no barrier, which may be too easy, the precursor alone still stops up to 650 °C in rev-vdW-DF2. Other residues, or fragments that don't reach bare C, can still shut the face, so that is no sign of stability either. Near or below the simulated amounts of C*, DFT's layers rebuild the face or react, so their saturation is unsure, and a real face may go on reacting.", "rev-vdW-DF2": 0.0, "r²SCAN+rVV10": 0.0, "optB88-vdW": 0.0, "RPBE": 0.0}, {"member": "Rh(111)", "note": "The precursor's carbon has no sink in the model's main runs, so any that stays shuts the face, and limits the growth by assumption. A lack of deposition by the precursor alone, or a window's upper end, is therefore no sign that it's stable. In the other limit, if its carbon can also become graphite with no barrier, which may be too easy, the precursor alone still stops up to 650 °C in rev-vdW-DF2. Other residues, or fragments that don't reach bare C, can still shut the face, so that is no sign of stability either. Near or below the simulated amounts of CHC*, DFT's layers rebuild the face or react, so their saturation is unsure, and a real face may go on reacting.", "rev-vdW-DF2": 0.0, "r²SCAN+rVV10": 0.0, "optB88-vdW": 0.0, "RPBE": 0.0}, {"member": "Rh(211)", "note": "In the model all sites are alike, and each fragment and top has the best place that was found, so on this face every site can act as the step's edge, and the terraces have no paths of their own. As the precursor lands, a ligand already lets go of much of its hold on the metal, so its binding includes that, and its first barriers aren't those of the whole molecule. Whether a search finds such a form is partly chance, and can make similar precursors' binding differ by over 2 eV. The precursor's carbon has no sink in the model's main runs, so any that stays shuts the face, and limits the growth by assumption. A lack of deposition by the precursor alone, or a window's upper end, is therefore no sign that it's stable. In the other limit, if its carbon can also become graphite with no barrier, which may be too easy, the precursor alone still stops up to 650 °C in rev-vdW-DF2. Other residues, or fragments that don't reach bare C, can still shut the face, so that is no sign of stability either. Near or below the simulated amounts of C*, DFT's layers rebuild the face or react, so their saturation is unsure, and a real face may go on reacting.", "rev-vdW-DF2": 0.0, "r²SCAN+rVV10": 0.0, "optB88-vdW": 0.0, "RPBE": 0.0}], "agreement": {"margin": 25.0, "all methods but RPBE": {"on_each_member's_sign": {"agree": 0, "disagree": 0, "too_close_to_tell": 3}, "on_each_pair's_order": {"agree": 0, "disagree": 0, "too_close_to_tell": 3}}, "all methods": {"on_each_member's_sign": {"agree": 0, "disagree": 0, "too_close_to_tell": 3}, "on_each_pair's_order": {"agree": 0, "disagree": 0, "too_close_to_tell": 3}}, "r²SCAN+rVV10 against rev-vdW-DF2": {"on_each_member's_sign": {"agree": 0, "disagree": 0, "too_close_to_tell": 3}, "on_each_pair's_order": {"agree": 0, "disagree": 0, "too_close_to_tell": 3}, "mean_difference": 0.0, "mean_absolute_difference_as_percent_of_the_mean_size": null, "mean_absolute_difference_in_changes_between_members_as_percent_of_their_mean_size": null}, "optB88-vdW against rev-vdW-DF2": {"on_each_member's_sign": {"agree": 0, "disagree": 0, "too_close_to_tell": 3}, "on_each_pair's_order": {"agree": 0, "disagree": 0, "too_close_to_tell": 3}, "mean_difference": 0.0, "mean_absolute_difference_as_percent_of_the_mean_size": null, "mean_absolute_difference_in_changes_between_members_as_percent_of_their_mean_size": null}, "RPBE against rev-vdW-DF2": {"on_each_member's_sign": {"agree": 0, "disagree": 0, "too_close_to_tell": 3}, "on_each_pair's_order": {"agree": 0, "disagree": 0, "too_close_to_tell": 3}, "mean_difference": 0.0, "mean_absolute_difference_as_percent_of_the_mean_size": null, "mean_absolute_difference_in_changes_between_members_as_percent_of_their_mean_size": null}}}]}